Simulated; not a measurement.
{"property": "local vibrational modes of a defect", "host": "silicon", "formula": "Si", "defect": "Ge on a site of Si paired with an interstitial H", "symbol": "Ge_Si–H_i", "charge": "+1", "space_group_of_the_host": "Fd-3m", "series": ["Local modes of an interstitial H paired with another defect, in silicon", "Local modes of Ge_Si–H_i in silicon, by charge", "Local modes of Ge_Si–H_i(+1) across hosts"], "method": "Every value is calculated by DFT, and not measured, in the plane-wave PAW program VASP 6.6.1, and is in the meta-GGA r²SCAN unless it's under another method's name. The cell has 216 sites, on the lattice of r²SCAN in our DFT code, with one mean-value k-point, a cutoff of 500 eV and the PAW files Ge_d, H_GW and Si. Its charge has a uniform background, and its forces no correction for that. Each run began with a rough one in PBEsol, from neutral atoms, whose mismatch in charge can set off a BRMIX warning there. The form and spin that it starts from were the lowest at this charge in HSE06, in a search of many sites, shapes and spins in our DFT code, on an earlier build, in which this charge is stable for some Fermi levels. That leaves out states whose carrier spreads into the host's bands. Such a search misses a lower form in about 4% of cases. r²SCAN relaxed that start, and moved the light atom (H#1) by ±0.02 Å along three axes. The other force constants began as the perfect supercell's in r²SCAN, with guessed springs for new bonds. Those that a local mode needs were then calculated, by further moves along it, until at least 95% of it lay along calculated moves. That analysis is by our own code. To compare methods, r²SCAN, the screened hybrid HSE06 and the GGAs PBEsol and RPBE were each set to relax the defect in a cell of 64 sites with one k-point, and to move it there along the highest of those modes, up to three (only the highest of a degenerate set), allowing for a small change in their shape. All keep that one lattice. Each method's own would change its values. A stretch's anharmonic levels solve Schrödinger's equation on r²SCAN's curve along that mode alone. That leaves out its coupling to bends, rotation and the neighbours' own motion, which matters most for H between two atoms or in a strong hydrogen bond. There is no dispersion term, spin–orbit coupling, temperature or zero-point expansion of the lattice.", "lab_check": "For modes of H, r²SCAN passed a check against 43 measured lines, mostly stretches, in Si, Ge, III–V and II–VI compounds and oxides. Taking the anharmonic fundamental where one is given, it was 3.3% off on average and 12% at worst, and its changes between defects in one host were 15% off, with the right sign in all 61 that were over 3%. Ten of those stretches have only a harmonic value, which was 5% too high on average. With the same anharmonic shifts, HSE06 was about 4% off (mostly too high), PBEsol 6% (mostly too low) and RPBE 3%. Over both H and heavier atoms, 45 isotope shifts were 4.6% off. Most of the measured lines were read in abstracts, reviews and tables, and no mode in a gap of the host's bands was among them.", "known_error": "In four defects in silicon, a 2×2×2 k-mesh changed the local modes in this cell by at most 1.3%. But it changed the two of H beside Pt by 6% and 25%, and H beside Ag didn't converge on it, so a defect with a deep level and a soft bond can be much further off. Harder PAW files at 950 eV changed 115 defects' modes by 0.5% on average and 7% at most. Moving every atom changed three defects' by at most 0.2%. A mode near a band's edge can count as local in one cell and not in another, and one can be missed if it's weakly localised, above all in a gap, or if it lies mostly on a displaced neighbour. Under 1,000 cm⁻¹ HSE06's values, which come from its forces, are now and then rough. ", "definitions": "A local mode here lies outside the perfect crystal's phonon bands (over 1% above their top, or in a gap and 2.5% clear of them), and has at least 30% of its kinetic energy on the light atoms and their neighbours. The defect's other atoms may have modes of their own, which are given apart, and only where they were calculated and lie over 2% above the bands. The point group is that of the atoms within about 3 Å of the defect, to 0.05 Å. Modes that it makes degenerate are given as one, at their mean, since the cell's shape and its k-points can split them, and can lower the point group too. Wavenumbers are harmonic unless they're called anharmonic, and are for each element's commonest isotope. Whether a mode shows in infrared absorption or Raman scattering isn't calculated. A light atom's force constants and own wavenumbers are with every other atom held, along its three principal axes, and aren't lines of a spectrum. Its quartiles are those of the wavenumbers among which its kinetic energy along that axis is shared once all atoms move. Inside the host's bands these are rough, since they rest mostly on the perfect crystal's force constants, and are no sharp lines. A small v is a vacancy.", "notes": ["In the search r²SCAN preferred a somewhat different structure, so in r²SCAN this one may be metastable."], "structure_in_r²SCAN": {"shape": "One H lies between the sites, with 1 Si at 1.56 Å and 1 Ge at 1.66 Å. One Ge lies 0.46 Å from a 4-fold site of Si, with 1 H at 1.66 Å and 3 Si at 2.37 Å. Those two atoms are 1.66 Å apart.", "point_group": "within 0.15 Å of C3v", "atoms_Å": {"H#1": "0.000 0.000 0.000", "Si#2": "0.888 0.885 0.924", "Ge#3": "-0.972 -0.975 -0.927"}, "largest_force_left_eV/Å": 0.008}, "electrons_in_r²SCAN": {"net_spin_μB": 0, "least_gap_within_one_spin_at_the_k_point_eV": 0.88, "energies_of_other_net_spins_above_it_unrelaxed_with_64_sites_and_one_k_point_eV": {"2 μB": 1.07}}, "top_of_the_host's_phonon_bands_in_r²SCAN": "519 cm⁻¹, from the force constants of a perfect cell of 216 sites.", "local_modes": [{"r²SCAN_wavenumber_cm⁻¹": 2115, "degeneracy": 1, "lies": "307% above the host's phonon bands", "motion": "H#1 moves to and fro between Si#2 and Ge#3, lengthening one distance as it shortens the other: an asymmetric stretch.", "shares_of_its_kinetic_energy": {"H#1": 0.99}, "moves_for_a_longest_of_1": {"H#1": "-0.58 -0.57 -0.58"}, "changes_of_bonds_with_those_moves": {"H#1–Si#2": 1.02, "H#1–Ge#3": -1.0}, "direction_of_H#1's_move": "0° from a ⟨111⟩ direction", "isotopes_in_r²SCAN": [{"change": "D in place of H at H#1", "wavenumber_cm⁻¹": 1504, "shift_cm⁻¹": -611.0, "ratio_of_H's_to_D's": 1.406}], "anharmonic_in_r²SCAN": {"fundamental_cm⁻¹": "not given, as the stretch pulls on the neighbours too hard for one coordinate to describe it, which makes its harmonic value rough too", "change_in_Si#2–H#1_in_Å_and_energy_in_eV": ["-0.324 1.169", "-0.162 0.240", "0.000 0.000", "0.162 0.210", "0.324 0.936"]}, "by_method_with_64_sites_and_one_k_point_cm⁻¹": {"r²SCAN": 2119, "HSE06": 2116, "PBEsol": 1954, "RPBE": 2033}, "methods'_range_as_%_of_their_mean": 8.0}], "light_atoms_in_r²SCAN": [{"atom": "H#1", "neighbours_Å": {"Si#2": 1.557, "Ge#3": 1.66}, "angle_between_them_°": 178, "principal_axes": [{"axis": "-0.58 -0.57 -0.58", "force_constant_eV/Å²": 16.4, "own_wavenumber_cm⁻¹": 2104, "quartiles_cm⁻¹": [2110, 2110, 2110]}, {"axis": "-0.63 0.76 -0.13", "force_constant_eV/Å²": 0.3, "own_wavenumber_cm⁻¹": 285, "quartiles_cm⁻¹": [270, 270, 310]}, {"axis": "-0.52 -0.30 0.80", "force_constant_eV/Å²": 0.29, "own_wavenumber_cm⁻¹": 282, "quartiles_cm⁻¹": [260, 260, 310]}], "harmonic_zero_point_energy_saved_by_D_meV": 48}], "bonds_by_method_with_64_sites_and_one_k_point_Å": {"H#1–Si#2": {"r²SCAN": 1.551, "HSE06": 1.551, "PBEsol": 1.575, "RPBE": 1.558}}, "host_crystal": {"primitive_cell_Å": ["0.0000 2.7221 -2.7221", "-2.7221 -2.7221 0.0000", "0.0000 2.7221 2.7221"], "supercell_matrices": {"216 sites": [[-3, -6, -3], [-3, 0, 3], [-3, 0, -3]], "64 sites": [[-2, -4, -2], [-2, 0, 2], [-2, 0, -2]]}}, "run_times": ["r²SCAN relaxation, force constants and local modes, in VASP, in the main cell (217 atoms): 5,775 s on 32 vCPUs (AMD EPYC).", "r²SCAN relaxation and displacements, in VASP, in the small cell (65 atoms): 258 s on 16 vCPUs (AMD EPYC).", "HSE06 relaxation and displacements, in VASP, in the small cell (65 atoms): 392 s on 16 vCPUs (Intel Xeon).", "PBEsol relaxation and displacements, in VASP, in the small cell (65 atoms): 127 s on 16 vCPUs (AMD EPYC).", "RPBE relaxation and displacements, in VASP, in the small cell (65 atoms): 111 s on 16 vCPUs (AMD EPYC).", "r²SCAN single point at another spin, in VASP, in the small cell (65 atoms): 54 s on 16 vCPUs (Intel Xeon)."]}